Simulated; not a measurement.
{"material": "Fm-3m VN(100) on Cm AlGa₃N₄(010) [wurtzite (11-20)]", "family": "metals on semiconductors and insulators", "design": {"substrate": "AlGa3N4", "film": "VN", "fit": 1}, "method": "One abrupt interface between two stoichiometric slabs in vacuum, at 0 K, with the film strained to the substrate. Indices are on the axes of each space group's standard setting. Each crystal was relaxed beforehand in r²SCAN+rVV10 in VASP. The learned potential PET-MAD ranked its faces and endings, and with D3 chose the arrangement, and but for magnetic metals and some other magnets set the film's thinning and inner displacements and each slab's far face, which DFT holds as they are. r²SCAN+rVV10 in our DFT code (PAW, 480 eV, dipole correction) relaxed up to 6 Å on each side of the interface, and the same atoms of each slab alone, for up to three pairs of endings. The values are those of the pair with the highest work of separation less the cost of its two cuts, which is the potential's less what the bare slabs gain in DFT. Band edges are those of the unstrained bulk crystals in HSE06, plus any spin–orbit shift from r²SCAN in VASP, lined up by the atoms' potentials in each slab's middle, and followed to the interface along any field there.", "check_against_measurements": {"summary": "The barriers were compared with published measurements on 249 pairs, whatever face was measured and with a pair's two barriers related by its measured gap, and were 0.45 eV off for electrons and 0.53 for holes (root mean square), with the largest misses on wide gaps. Their differences between two substrates under one metal beat predicting none, though for electrons only narrowly without the gaps of over 5 eV, but those between two metals on one substrate didn't: they were 0.44 eV off against 0.38, though 70% of those measured at 0.2 eV or more had the right sign. The works were compared with those of 62 pairs, mostly from liquid drops on ceramics or glass and then raised by 28% (the median by which the solid metals' calculated surface energies exceed their liquids' measured surface tensions), and were 0.76 J/m² too high on average, most of all on nitrides, SiC and diamond, and their differences were worse than predicting none (1.04 against 0.54 J/m²). The dipole is unchecked. Where two metals' barriers were calculated to differ by 0.65 eV or more, the measured difference was typically a third of that, so a ranking of metals is the calculation's, and may not hold in real contacts. The 25 electron barriers that were calculated at 0.6 eV or less, with 1.5 eV or more for holes, were 0.5 eV too low on average. About a fifth of the library was added after this comparison: most of its magnets, ordered alloys and semimetals, every crystal of over 24 atoms, and those with Pr, Nd or a noble gas. Eleven electron barriers with those metals, seven of them Cr's, were then 0.77 eV off, or 0.43 without Cr on BN, which was 2.2 eV too low. Three more were stopped unfinished.", "properties": {"electron barrier": {"bar": "missed, with an error in a change of substrate of 0.63 eV, against a bar of 0.40 and 1.31 for predicting no change", "least_change_taken_as_resolved": "0.65 eV"}, "hole barrier": {"bar": "missed, with an error in a change of substrate of 0.80 eV, against a bar of 0.40 and 1.71 for predicting no change", "least_change_taken_as_resolved": "0.8 eV"}}, "failed": {"a barrier's change between two metals on one substrate": "an error of 0.44 eV, against a bar of 0.40 and 0.38 for predicting no change", "work of separation": "an error in a change of 1.04 J/m², against a bar of 0.45 and 0.54 for predicting no change"}}, "known_limit": "Against measurements of liquid metals on crystals with a gap, this method's works of separation did worse than predicting no change. They are those of ideal, clean faces, and can be many times the measured ones, above all on diamond, SiC and nitrides. Our DFT code often warns that a k-mesh, which is shifted off Γ, lacks the crystal's symmetry. For 107 bulk crystals with that warning, the HSE06 gaps were within 0.1 eV of VASP's. Its effect on the slabs is untested.", "warnings": ["VN is taken to have no magnetic order, and so has no spin here, whether or not r²SCAN would give it a moment.", "AlGa₃N₄ is a small ordered cell, which stands for a crystal whose mixed atoms are usually disordered. Its gap and band edges may differ from a random one's by a few tenths of an eV.", "Nothing tests how far the two crystals would react in time, or whether this interface could be grown. Other faces, endings or oxygen contents can give very different values."], "substrate": {"formula": "AlGa3N4", "space_group": "Cm", "lattice_lengths_A": [11.642, 3.161, 5.475], "face": "(010)", "cells_in_the_ending": 1, "outer_planes_before_relaxing": "AlGa₃N₄, AlGa₃N₄ at 1.6 Å", "on_the_relaxed_bare_face": "each element's outermost atom lies at a depth of 0.0 Å for N, 0.2 Å for Ga and 0.3 Å for Al", "hse06_gap_eV": 3.73, "r2scan_rvv10_gap_without_spin_orbit_coupling_eV": 2.87, "spin_orbit_coupling_included": true, "bare_ionisation_energy_eV": 6.68, "bare_electron_affinity_eV": 2.95}, "film": {"formula": "VN", "space_group": "Fm-3m", "lattice_lengths_A": [4.099, 4.099, 4.099], "face": "(100)", "cells_in_the_ending": 1, "outer_planes_before_relaxing": "VN, VN at 2.0 Å", "on_the_relaxed_bare_face": "each element's outermost atom lies at a depth of 0.0 Å for N and 0.3 Å for V", "note": "The lattice lengths are the unstrained crystal's, and the bare levels the strained film's.", "bare_work_function_eV": 3.64}, "fit": "13 cells of VN(100) on 2 of AlGa₃N₄(010), with [05-1] along [101], in 112.5 Å² and 348 atoms; the film is strained by +4.8% and −1.7% in the plane and −0.5% along its normal", "values": {"electron_barrier_eV": 1.37, "hole_barrier_eV": 2.36, "work_of_separation_J_per_m2": 1.53, "shortest_distance_across_A": 1.94, "interface_dipole_eV": -0.68}, "standard_errors": {}, "definitions": {"electron_barrier_eV": "The substrate's conduction edge less the Fermi level.", "hole_barrier_eV": "The Fermi level less the substrate's valence edge.", "work_of_separation_J_per_m2": "The energy to part the interface into two relaxed slabs, with the film still strained.", "shortest_distance_across_A": "The shortest distance between an atom of the substrate and one of the film.", "interface_dipole_eV": "How far joining raises the film's levels against the substrate's, from where a common vacuum level puts them."}, "search": ["the learned potential PET-MAD, with D3's dispersion, relaxed 32 placings, and has a work of separation of 1.75 J/m² for this one", "AlGa₃N₄ ends, before relaxing and in one cell of its face, in AlGa₃N₄, AlGa₃N₄ at 1.6 Å", "VN ends, before relaxing and in one cell of its face, in VN, VN at 2.0 Å", "AlGa₃N₄'s indices are on its ordered cell's axes, and its (010) is the (11-20) face of its parent wurtzite"], "other_endings": [], "bonding": "shortest distance across 1.94 Å (N–Al, the film's atom first); contacts within 1.17 times their covalent radii and 0.7 Å of both atoms' shortest: N–Al 1.8 per nm² at 1.94–1.99 Å, N–Ga 3.6 per nm² at 1.99–2.18 Å, V–N 7.1 per nm² at 2.09–2.27 Å, V–Ga 4.4 per nm² at 2.56–3.06 Å, V–Al 0.9 per nm² at 2.65 Å", "structure": {"cell_A": [[0.001, 10.274, 0.0], [-10.951, 0.0, 0.0], [0.0, 0.0, 43.2]], "symbols": "Ga Ga Ga Al N N N N Ga Ga Ga Al N N N N Ga Ga Ga Al N N N N Ga Ga Ga Al N N N N Ga Ga Ga Al N N N N Ga Ga Ga Al N N N N Ga Ga Ga Al N N N N Ga Ga Ga Al N N N N Ga Ga Ga Al N N N N Ga Ga Ga Al N N N N Ga Ga Ga Al N N N N Ga Ga Ga Al N N N N Ga Ga Ga Al N N N N Ga Ga Ga Al N N N N Ga Ga Ga Al N N N N Ga Ga Ga Al N N N N Ga Ga Ga Al N N N N Ga Ga Ga Al N N N N Ga Ga Ga Al N N N N Ga Ga Ga Al N N N N Ga Ga Ga Al N N N N Ga Ga Ga Al N N N N Ga Ga Ga Al N N N N Ga Ga Ga Al N N N N V N V N V N V N V N V N V N V N V N V N V N V N V N V N V N V N V N V N V N V N V N V N V N V N V N V N V N V N V N V N V N V N V N V N V N V N V N V N V N V N V N V N V N V N V N V N V N V N V N V N V N V N V N V N V N V N V N V N V N V N V N V N V N V N V N V N V N V N V N V N V N V N V N V N V N V N V N V N", "substrate_atoms": 192, "positions_from_the_learned_potential_A": [[-2.94, 5.03, 7.04], [-4.39, 2.45, 7.05], [-2.92, 10.17, 7.04], [-4.38, 7.61, 7.07], [-2.72, 3.22, 6.9], [-4.6, 0.65, 6.79], [-2.76, 8.36, 6.84], [-4.57, 5.85, 6.83], [-0.03, 0.0, 8.36], [-1.81, 7.72, 8.37], [-5.49, 5.15, 8.36], [-1.81, 2.59, 8.39], [-5.44, 8.32, 8.42], [-1.83, 5.78, 8.4], [-0.04, 3.2, 8.41], [-1.83, 0.69, 8.4], [-2.74, 5.14, 10.01], [-4.56, 2.58, 10.01], [-2.74, 0.01, 10.01], [-4.55, 7.72, 10.01], [-2.69, 3.17, 10.0], [-4.58, 0.63, 9.98], [-2.76, 8.34, 9.99], [-4.57, 5.81, 9.98], [0.0, 10.27, 11.57], [-1.82, 7.72, 11.57], [-5.47, 5.16, 11.57], [-1.82, 2.59, 11.57], [-5.43, 8.31, 11.57], [-1.82, 5.77, 11.57], [-0.03, 3.21, 11.57], [-1.82, 0.69, 11.57], [-2.74, 5.14, 13.15], [-4.56, 2.58, 13.15], [-2.73, 0.02, 13.15], [-4.56, 7.72, 13.15], [-2.7, 3.17, 13.15], [-4.56, 0.64, 13.15], [-2.77, 8.34, 13.15], [-4.55, 5.83, 13.15], [0.0, 10.27, 14.73], [-1.82, 7.72, 14.73], [-5.47, 5.16, 14.73], [-1.82, 2.59, 14.73], [-5.43, 8.31, 14.73], [-1.82, 5.77, 14.73], [-0.03, 3.21, 14.73], [-1.82, 0.69, 14.73], [-2.74, 5.14, 16.31], [-4.56, 2.58, 16.31], [-2.73, 0.02, 16.31], [-4.56, 7.72, 16.31], [-2.7, 3.17, 16.31], [-4.56, 0.64, 16.31], [-2.77, 8.34, 16.31], [-4.55, 5.83, 16.31], [0.0, 10.27, 17.89], [-1.82, 7.72, 17.89], [-5.47, 5.16, 17.89], [-1.82, 2.59, 17.89], [-5.43, 8.31, 17.89], [-1.82, 5.77, 17.89], [-0.03, 3.21, 17.89], [-1.82, 0.69, 17.89], [-2.74, 5.14, 19.44], [-4.55, 2.58, 19.45], [-2.72, 0.02, 19.46], [-4.58, 7.72, 19.45], [-2.69, 3.19, 19.45], [-4.55, 0.64, 19.47], [-2.79, 8.35, 19.47], [-4.56, 5.82, 19.46], [-10.89, 0.03, 21.07], [-1.81, 7.76, 21.02], [-5.54, 5.11, 20.97], [-1.75, 2.59, 20.98], [-5.51, 8.31, 21.0], [-1.8, 5.82, 21.0], [-10.92, 3.21, 21.1], [-1.76, 0.7, 21.04], [-2.81, 5.14, 22.45], [-4.46, 2.52, 22.53], [-2.71, 0.09, 22.6], [-4.6, 7.67, 22.48], [-2.68, 3.23, 22.46], [-4.52, 0.59, 22.59], [-2.88, 8.41, 22.54], [-4.58, 5.81, 22.48], [-0.27, 10.23, 24.08], [-2.16, 7.66, 24.09], [-5.35, 5.08, 24.04], [-1.78, 2.85, 24.01], [-5.4, 8.09, 24.1], [-2.15, 5.76, 24.11], [-0.08, 3.51, 24.17], [-1.85, 0.99, 24.13], [-8.41, 5.03, 7.04], [-9.87, 2.45, 7.05], [-8.39, 10.17, 7.04], [-9.86, 7.61, 7.07], [-8.2, 3.22, 6.9], [-10.07, 0.65, 6.79], [-8.24, 8.36, 6.84], [-10.05, 5.85, 6.83], [-5.5, 0.0, 8.36], [-7.28, 7.72, 8.37], [-0.01, 5.15, 8.36], [-7.29, 2.59, 8.39], [-10.91, 8.32, 8.42], [-7.3, 5.78, 8.4], [-5.52, 3.2, 8.41], [-7.3, 0.69, 8.4], [-8.22, 5.14, 10.01], [-10.03, 2.58, 10.01], [-8.21, 0.01, 10.01], [-10.03, 7.72, 10.01], [-8.17, 3.17, 10.0], [-10.05, 0.63, 9.98], [-8.24, 8.34, 9.99], [-10.04, 5.81, 9.98], [-5.47, 10.27, 11.57], [-7.3, 7.72, 11.57], [-10.94, 5.16, 11.57], [-7.3, 2.59, 11.57], [-10.91, 8.31, 11.57], [-7.3, 5.77, 11.57], [-5.51, 3.21, 11.57], [-7.29, 0.69, 11.57], [-8.21, 5.14, 13.15], [-10.04, 2.58, 13.15], [-8.2, 0.02, 13.15], [-10.03, 7.72, 13.15], [-8.17, 3.17, 13.15], [-10.04, 0.64, 13.15], [-8.25, 8.34, 13.15], [-10.03, 5.83, 13.15], [-5.47, 10.27, 14.73], [-7.3, 7.72, 14.73], [-10.94, 5.16, 14.73], [-7.3, 2.59, 14.73], [-10.91, 8.31, 14.73], [-7.3, 5.77, 14.73], [-5.51, 3.21, 14.73], [-7.29, 0.69, 14.73], [-8.21, 5.14, 16.31], [-10.04, 2.58, 16.31], [-8.2, 0.02, 16.31], [-10.03, 7.72, 16.31], [-8.17, 3.17, 16.31], [-10.04, 0.64, 16.31], [-8.25, 8.34, 16.31], [-10.03, 5.83, 16.31], [-5.47, 10.27, 17.89], [-7.3, 7.72, 17.89], [-10.94, 5.16, 17.89], [-7.3, 2.59, 17.89], [-10.91, 8.31, 17.89], [-7.3, 5.77, 17.89], [-5.51, 3.21, 17.89], [-7.29, 0.69, 17.89], [-8.23, 5.13, 19.46], [-10.02, 2.59, 19.47], [-8.2, 0.02, 19.48], [-10.04, 7.73, 19.48], [-8.16, 3.17, 19.49], [-10.02, 0.65, 19.48], [-8.26, 8.34, 19.49], [-10.03, 5.83, 19.48], [-5.5, 10.26, 21.01], [-7.37, 7.71, 21.08], [-10.93, 5.17, 21.05], [-7.3, 2.54, 21.06], [-10.89, 8.35, 21.08], [-7.37, 5.76, 21.08], [-5.52, 3.16, 21.03], [-7.32, 0.64, 21.11], [-8.25, 5.05, 22.66], [-10.0, 2.63, 22.77], [-8.15, 0.03, 22.8], [-10.11, 7.77, 22.71], [-8.11, 3.11, 22.72], [-10.0, 0.66, 22.76], [-8.29, 8.32, 22.81], [-10.04, 5.89, 22.69], [-5.38, 10.01, 24.06], [-7.2, 7.42, 24.13], [-0.27, 5.39, 24.09], [-6.91, 2.6, 24.14], [-0.34, 8.31, 24.13], [-7.2, 5.49, 24.17], [-5.14, 3.2, 24.15], [-6.95, 0.74, 24.17], [-5.2, 5.23, 36.18], [-4.7, 3.26, 36.41], [-2.79, 5.66, 34.37], [-4.95, 5.26, 34.29], [-5.11, 5.24, 32.28], [-3.0, 5.63, 32.28], [-2.64, 5.63, 30.35], [-4.82, 5.24, 30.16], [-4.73, 5.36, 27.94], [-2.72, 5.63, 28.1], [-2.82, 5.48, 26.06], [-4.78, 5.38, 25.92], [-6.04, 9.18, 36.18], [-5.54, 7.22, 36.41], [-3.64, 9.62, 34.37], [-5.79, 9.21, 34.29], [-5.95, 9.19, 32.28], [-3.84, 9.59, 32.28], [-3.54, 9.6, 30.32], [-5.72, 9.2, 30.29], [-5.92, 9.29, 28.25], [-3.69, 9.59, 28.27], [-3.49, 9.62, 26.4], [-5.81, 9.29, 26.32], [-7.73, 6.81, 36.18], [-7.23, 4.85, 36.41], [-5.32, 7.25, 34.37], [-7.47, 6.84, 34.29], [-7.63, 6.82, 32.28], [-5.53, 7.21, 32.28], [-5.25, 7.16, 30.3], [-7.36, 6.77, 30.25], [-7.5, 6.69, 28.2], [-5.37, 7.25, 28.18], [-5.02, 7.48, 26.19], [-7.44, 6.98, 26.21], [-6.88, 2.86, 36.18], [-6.39, 0.89, 36.41], [-4.48, 3.29, 34.37], [-6.63, 2.89, 34.29], [-6.79, 2.87, 32.28], [-4.68, 3.26, 32.28], [-4.49, 3.28, 30.31], [-6.58, 2.88, 30.23], [-6.73, 2.87, 28.1], [-4.58, 3.31, 28.0], [-4.31, 3.09, 26.02], [-6.99, 2.85, 26.05], [-8.57, 0.49, 36.18], [-8.07, 8.8, 36.41], [-6.16, 0.92, 34.37], [-8.32, 0.52, 34.29], [-8.48, 0.5, 32.28], [-6.37, 0.89, 32.28], [-5.98, 0.97, 30.36], [-8.23, 0.47, 30.31], [-8.13, 0.52, 28.32], [-6.12, 0.97, 28.26], [-6.62, 0.81, 26.28], [-8.46, 0.48, 26.3], [-10.25, 8.39, 36.18], [-9.76, 6.43, 36.41], [-7.85, 8.83, 34.37], [-10.0, 8.42, 34.29], [-10.16, 8.4, 32.28], [-8.05, 8.8, 32.28], [-7.73, 8.74, 30.37], [-9.99, 8.39, 30.33], [-10.15, 8.32, 28.36], [-7.89, 8.76, 28.38], [-7.88, 8.88, 26.53], [-9.79, 8.4, 26.37], [-0.99, 6.02, 36.18], [-0.49, 4.06, 36.41], [-9.53, 6.46, 34.37], [-0.73, 6.05, 34.29], [-0.89, 6.03, 32.28], [-9.74, 6.42, 32.28], [-9.37, 6.43, 30.39], [-0.64, 6.0, 30.23], [-0.64, 6.1, 28.13], [-9.54, 6.4, 28.36], [-9.43, 6.44, 26.46], [-0.41, 6.0, 26.1], [-9.41, 4.44, 36.18], [-8.91, 2.47, 36.41], [-7.01, 4.87, 34.37], [-9.16, 4.47, 34.29], [-9.32, 4.45, 32.28], [-7.21, 4.84, 32.28], [-6.79, 4.85, 30.35], [-9.13, 4.43, 30.28], [-9.06, 4.45, 28.23], [-6.94, 4.84, 28.17], [-7.39, 5.01, 26.19], [-9.16, 4.41, 26.16], [-0.15, 2.07, 36.18], [-10.6, 0.1, 36.41], [-8.69, 2.5, 34.37], [-10.84, 2.1, 34.29], [-0.05, 2.08, 32.28], [-8.9, 2.47, 32.28], [-8.62, 2.47, 30.36], [-10.81, 2.09, 30.3], [-0.1, 2.03, 28.32], [-8.78, 2.45, 28.35], [-8.87, 2.41, 26.5], [-10.84, 1.9, 26.31], [-1.83, 9.97, 36.18], [-1.33, 8.01, 36.41], [-10.38, 0.13, 34.37], [-1.58, 10.0, 34.29], [-1.74, 9.98, 32.28], [-10.58, 0.1, 32.28], [-10.23, 0.18, 30.4], [-1.51, 9.95, 30.31], [-1.67, 10.03, 28.3], [-10.42, 0.08, 28.42], [-10.28, 0.08, 26.59], [-1.42, 9.85, 26.35], [-3.51, 7.6, 36.18], [-3.02, 5.64, 36.41], [-1.11, 8.04, 34.37], [-3.26, 7.63, 34.29], [-3.42, 7.61, 32.28], [-1.31, 8.0, 32.28], [-1.12, 7.91, 30.28], [-3.23, 7.59, 30.21], [-3.34, 7.52, 28.06], [-1.21, 8.0, 28.25], [-0.65, 7.99, 26.3], [-3.04, 7.67, 25.98], [-2.67, 3.65, 36.18], [-2.18, 1.68, 36.41], [-0.27, 4.08, 34.37], [-2.42, 3.68, 34.29], [-2.58, 3.66, 32.28], [-0.47, 4.05, 32.28], [-0.36, 4.03, 30.24], [-2.43, 3.65, 30.18], [-2.56, 3.67, 27.94], [-0.31, 4.04, 28.2], [-10.93, 3.77, 26.25], [-2.38, 3.45, 25.84], [-4.36, 1.28, 36.18], [-3.86, 9.59, 36.41], [-1.95, 1.71, 34.37], [-4.1, 1.31, 34.29], [-4.26, 1.29, 32.28], [-2.16, 1.68, 32.28], [-1.94, 1.65, 30.27], [-4.02, 1.31, 30.2], [-3.99, 1.39, 28.05], [-2.04, 1.73, 28.21], [-2.13, 1.37, 26.19], [-4.16, 1.16, 26.03]], "relaxed_positions_A": [[-2.94, 5.03, 7.04], [-4.39, 2.45, 7.05], [-2.92, 10.17, 7.04], [-4.38, 7.61, 7.07], [-2.72, 3.22, 6.9], [-4.6, 0.65, 6.79], [-2.76, 8.36, 6.84], [-4.57, 5.85, 6.83], [-0.03, 0.0, 8.36], [-1.81, 7.72, 8.37], [-5.49, 5.15, 8.36], [-1.81, 2.59, 8.39], [-5.44, 8.32, 8.42], [-1.83, 5.78, 8.4], [-0.04, 3.2, 8.41], [-1.83, 0.69, 8.4], [-2.74, 5.14, 10.01], [-4.56, 2.58, 10.01], [-2.74, 0.01, 10.01], [-4.55, 7.72, 10.01], [-2.69, 3.17, 10.0], [-4.58, 0.63, 9.98], [-2.76, 8.34, 9.99], [-4.57, 5.81, 9.98], [0.0, 10.27, 11.57], [-1.82, 7.72, 11.57], [-5.47, 5.16, 11.57], [-1.82, 2.59, 11.57], [-5.43, 8.31, 11.57], [-1.82, 5.77, 11.57], [-0.03, 3.21, 11.57], [-1.82, 0.69, 11.57], [-2.74, 5.14, 13.15], [-4.56, 2.58, 13.15], [-2.73, 0.02, 13.15], [-4.56, 7.72, 13.15], [-2.7, 3.17, 13.15], [-4.56, 0.64, 13.15], [-2.77, 8.34, 13.15], [-4.55, 5.83, 13.15], [0.0, 10.27, 14.73], [-1.82, 7.72, 14.73], [-5.47, 5.16, 14.73], [-1.82, 2.59, 14.73], [-5.43, 8.31, 14.73], [-1.82, 5.77, 14.73], [-0.03, 3.21, 14.73], [-1.82, 0.69, 14.73], [-2.74, 5.14, 16.31], [-4.56, 2.58, 16.31], [-2.73, 0.02, 16.31], [-4.56, 7.72, 16.31], [-2.7, 3.17, 16.31], [-4.56, 0.64, 16.31], [-2.77, 8.34, 16.31], [-4.55, 5.83, 16.31], [0.0, 10.27, 17.89], [-1.82, 7.72, 17.89], [-5.47, 5.16, 17.89], [-1.82, 2.59, 17.89], [-5.43, 8.31, 17.89], [-1.82, 5.77, 17.89], [-0.03, 3.21, 17.89], [-1.82, 0.69, 17.89], [-2.74, 5.14, 19.46], [-4.55, 2.58, 19.46], [-2.72, 0.02, 19.48], [-4.57, 7.72, 19.46], [-2.69, 3.18, 19.45], [-4.55, 0.64, 19.47], [-2.78, 8.35, 19.46], [-4.56, 5.81, 19.46], [-10.89, 0.03, 21.09], [-1.81, 7.76, 21.03], [-5.54, 5.12, 20.99], [-1.75, 2.59, 20.99], [-5.52, 8.3, 20.99], [-1.79, 5.82, 21.0], [-10.91, 3.22, 21.1], [-1.76, 0.7, 21.03], [-2.81, 5.13, 22.46], [-4.46, 2.53, 22.54], [-2.68, 0.1, 22.64], [-4.59, 7.68, 22.5], [-2.67, 3.23, 22.47], [-4.5, 0.6, 22.56], [-2.88, 8.42, 22.53], [-4.58, 5.82, 22.49], [-0.2, 10.25, 24.2], [-2.14, 7.63, 24.08], [-5.33, 5.08, 24.07], [-1.78, 2.85, 24.05], [-5.4, 8.13, 24.09], [-2.16, 5.74, 24.11], [-0.06, 3.49, 24.19], [-1.84, 0.99, 24.15], [-8.41, 5.03, 7.04], [-9.87, 2.45, 7.05], [-8.39, 10.17, 7.04], [-9.86, 7.61, 7.07], [-8.2, 3.22, 6.9], [-10.07, 0.65, 6.79], [-8.24, 8.36, 6.84], [-10.05, 5.85, 6.83], [-5.5, 0.0, 8.36], [-7.28, 7.72, 8.37], [-0.01, 5.15, 8.36], [-7.29, 2.59, 8.39], [-10.91, 8.32, 8.42], [-7.3, 5.78, 8.4], [-5.52, 3.2, 8.41], [-7.3, 0.69, 8.4], [-8.22, 5.14, 10.01], [-10.03, 2.58, 10.01], [-8.21, 0.01, 10.01], [-10.03, 7.72, 10.01], [-8.17, 3.17, 10.0], [-10.05, 0.63, 9.98], [-8.24, 8.34, 9.99], [-10.04, 5.81, 9.98], [-5.47, 10.27, 11.57], [-7.3, 7.72, 11.57], [-10.94, 5.16, 11.57], [-7.3, 2.59, 11.57], [-10.91, 8.31, 11.57], [-7.3, 5.77, 11.57], [-5.51, 3.21, 11.57], [-7.29, 0.69, 11.57], [-8.21, 5.14, 13.15], [-10.04, 2.58, 13.15], [-8.2, 0.02, 13.15], [-10.03, 7.72, 13.15], [-8.17, 3.17, 13.15], [-10.04, 0.64, 13.15], [-8.25, 8.34, 13.15], [-10.03, 5.83, 13.15], [-5.47, 10.27, 14.73], [-7.3, 7.72, 14.73], [-10.94, 5.16, 14.73], [-7.3, 2.59, 14.73], [-10.91, 8.31, 14.73], [-7.3, 5.77, 14.73], [-5.51, 3.21, 14.73], [-7.29, 0.69, 14.73], [-8.21, 5.14, 16.31], [-10.04, 2.58, 16.31], [-8.2, 0.02, 16.31], [-10.03, 7.72, 16.31], [-8.17, 3.17, 16.31], [-10.04, 0.64, 16.31], [-8.25, 8.34, 16.31], [-10.03, 5.83, 16.31], [-5.47, 10.27, 17.89], [-7.3, 7.72, 17.89], [-10.94, 5.16, 17.89], [-7.3, 2.59, 17.89], [-10.91, 8.31, 17.89], [-7.3, 5.77, 17.89], [-5.51, 3.21, 17.89], [-7.29, 0.69, 17.89], [-8.23, 5.13, 19.47], [-10.02, 2.59, 19.48], [-8.2, 0.02, 19.49], [-10.04, 7.73, 19.48], [-8.16, 3.17, 19.49], [-10.02, 0.65, 19.47], [-8.26, 8.34, 19.48], [-10.04, 5.83, 19.48], [-5.49, 10.25, 21.02], [-7.37, 7.71, 21.08], [-10.92, 5.17, 21.07], [-7.3, 2.54, 21.08], [-10.9, 8.34, 21.07], [-7.37, 5.76, 21.08], [-5.52, 3.17, 21.03], [-7.32, 0.64, 21.11], [-8.26, 5.05, 22.68], [-10.01, 2.61, 22.78], [-8.16, 0.03, 22.81], [-10.13, 7.78, 22.73], [-8.11, 3.11, 22.73], [-10.01, 0.65, 22.74], [-8.29, 8.33, 22.77], [-10.04, 5.89, 22.69], [-5.38, 10.05, 24.05], [-7.19, 7.44, 24.11], [-0.28, 5.37, 24.11], [-6.9, 2.59, 24.17], [-0.36, 8.31, 24.13], [-7.19, 5.52, 24.17], [-5.15, 3.2, 24.14], [-6.97, 0.74, 24.18], [-5.17, 5.18, 36.25], [-4.67, 3.21, 36.48], [-2.76, 5.61, 34.45], [-4.91, 5.2, 34.37], [-5.07, 5.18, 32.35], [-2.97, 5.58, 32.35], [-2.62, 5.59, 30.41], [-4.86, 5.2, 30.22], [-4.72, 5.34, 27.99], [-2.7, 5.58, 28.17], [-2.84, 5.49, 26.12], [-4.82, 5.34, 25.98], [-6.01, 9.13, 36.25], [-5.51, 7.16, 36.48], [-3.61, 9.56, 34.45], [-5.76, 9.16, 34.37], [-5.92, 9.13, 32.35], [-3.81, 9.53, 32.35], [-3.61, 9.59, 30.37], [-5.76, 9.16, 30.37], [-5.82, 9.24, 28.35], [-3.68, 9.53, 28.31], [-3.54, 9.57, 26.45], [-5.9, 9.24, 26.37], [-7.7, 6.76, 36.25], [-7.2, 4.79, 36.48], [-5.29, 7.19, 34.45], [-7.44, 6.78, 34.37], [-7.6, 6.76, 32.35], [-5.5, 7.16, 32.35], [-5.15, 7.14, 30.39], [-7.31, 6.76, 30.31], [-7.47, 6.67, 28.25], [-5.39, 7.2, 28.24], [-5.06, 7.52, 26.23], [-7.41, 6.95, 26.22], [-6.85, 2.81, 36.25], [-6.36, 0.84, 36.48], [-4.45, 3.24, 34.45], [-6.6, 2.83, 34.37], [-6.76, 2.81, 32.35], [-4.65, 3.21, 32.35], [-4.51, 3.24, 30.37], [-6.56, 2.85, 30.3], [-6.76, 2.86, 28.12], [-4.55, 3.27, 28.07], [-4.36, 3.01, 26.07], [-6.91, 2.83, 26.1], [-8.54, 0.43, 36.25], [-8.04, 8.74, 36.48], [-6.13, 0.87, 34.45], [-8.28, 0.46, 34.37], [-8.44, 0.44, 32.35], [-6.34, 0.84, 32.35], [-5.94, 0.93, 30.44], [-8.2, 0.47, 30.37], [-8.07, 0.51, 28.38], [-6.11, 0.96, 28.32], [-6.6, 0.74, 26.31], [-8.45, 0.46, 26.34], [-10.22, 8.34, 36.25], [-9.73, 6.37, 36.48], [-7.82, 8.77, 34.45], [-9.97, 8.37, 34.37], [-10.13, 8.34, 32.35], [-8.02, 8.74, 32.35], [-7.86, 8.69, 30.39], [-9.99, 8.35, 30.37], [-10.21, 8.32, 28.37], [-7.88, 8.75, 28.42], [-7.98, 8.77, 26.59], [-9.85, 8.42, 26.36], [-0.96, 5.97, 36.25], [-0.46, 4.0, 36.48], [-9.5, 6.4, 34.45], [-0.7, 5.99, 34.37], [-0.86, 5.97, 32.35], [-9.71, 6.37, 32.35], [-9.31, 6.45, 30.45], [-0.67, 5.98, 30.29], [-0.62, 6.07, 28.15], [-9.54, 6.39, 28.4], [-9.4, 6.47, 26.51], [-0.4, 5.97, 26.11], [-9.38, 4.39, 36.25], [-8.88, 2.42, 36.48], [-6.98, 4.82, 34.45], [-9.13, 4.41, 34.37], [-9.29, 4.39, 32.35], [-7.18, 4.79, 32.35], [-6.83, 4.84, 30.42], [-9.14, 4.43, 30.35], [-9.08, 4.41, 28.3], [-6.97, 4.79, 28.25], [-7.33, 5.02, 26.23], [-9.12, 4.45, 26.21], [-0.11, 2.01, 36.25], [-10.57, 0.05, 36.48], [-8.66, 2.45, 34.45], [-10.81, 2.04, 34.37], [-0.02, 2.02, 32.35], [-8.87, 2.42, 32.35], [-8.58, 2.52, 30.39], [-10.77, 2.01, 30.37], [-0.11, 2.0, 28.42], [-8.79, 2.41, 28.4], [-8.86, 2.43, 26.55], [-10.83, 1.91, 26.37], [-1.8, 9.92, 36.25], [-1.3, 7.95, 36.48], [-10.35, 0.08, 34.45], [-1.54, 9.95, 34.37], [-1.7, 9.92, 32.35], [-10.55, 0.05, 32.35], [-10.14, 0.07, 30.45], [-1.57, 9.96, 30.39], [-1.57, 9.91, 28.39], [-10.48, 0.04, 28.48], [-10.26, 0.13, 26.6], [-1.5, 9.86, 26.42], [-3.48, 7.55, 36.25], [-2.99, 5.58, 36.48], [-1.08, 7.98, 34.45], [-3.23, 7.57, 34.37], [-3.39, 7.55, 32.35], [-1.28, 7.95, 32.35], [-1.24, 7.93, 30.36], [-3.22, 7.55, 30.25], [-3.37, 7.44, 28.04], [-1.24, 7.94, 28.33], [-0.72, 7.96, 26.34], [-3.02, 7.62, 26.0], [-2.64, 3.6, 36.25], [-2.15, 1.63, 36.48], [-0.24, 4.03, 34.45], [-2.39, 3.62, 34.37], [-2.55, 3.6, 32.35], [-0.44, 4.0, 32.35], [-0.37, 3.96, 30.32], [-2.44, 3.64, 30.23], [-2.57, 3.64, 27.92], [-0.31, 4.01, 28.27], [-10.91, 3.77, 26.3], [-2.41, 3.44, 25.84], [-4.33, 1.22, 36.25], [-3.83, 9.53, 36.48], [-1.92, 1.66, 34.45], [-4.07, 1.25, 34.37], [-4.23, 1.23, 32.35], [-2.13, 1.63, 32.35], [-1.88, 1.74, 30.35], [-4.0, 1.28, 30.24], [-4.0, 1.3, 28.06], [-2.04, 1.67, 28.26], [-2.2, 1.39, 26.21], [-4.22, 1.08, 25.99]], "largest_force_eV_per_A": 0.105}, "run_times": ["structure search with the learned potential PET-MAD and D3 (348 atoms): 1,264 s on 16 vCPUs (AMD EPYC).", "r²SCAN+rVV10 potentials and edges of a bulk crystal in our DFT code (8 atoms): 8 s on 16 vCPUs (Intel Xeon).", "HSE06 band edges of a bulk crystal in our DFT code (8 atoms): 14 s on 16 vCPUs (Intel Xeon).", "r²SCAN+rVV10 relaxation of a slab in our DFT code, 4 runs (156 to 348 atoms): 162 to 3,595 s each on 16 vCPUs (AMD EPYC).", "r²SCAN+rVV10 single point of a slab in our DFT code (348 atoms): 654 s on 60 vCPUs (Intel Xeon).", "r²SCAN+rVV10 single point of a slab in our DFT code, 2 runs (156 to 192 atoms): 230 to 236 s each on 16 vCPUs (AMD EPYC)."]}